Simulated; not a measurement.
{"material": "I-42m Cu₂WS₄(001) on C222₁ BaNb₂O₆(021)", "family": "junctions of semiconductors and insulators", "design": {"substrate": "BaNb2O6", "film": "Cu2WS4", "fit": 1}, "method": "One abrupt interface between two stoichiometric slabs in vacuum, at 0 K, with the film strained to the substrate. Indices are on the axes of each space group's standard setting. Each crystal was relaxed beforehand in r²SCAN+rVV10 in VASP. The learned potential PET-MAD ranked its faces and endings, and with D3 chose the arrangement, and but for magnetic metals and some other magnets set the film's thinning and inner displacements and each slab's far face, which DFT holds as they are. r²SCAN+rVV10 in our DFT code (PAW, 480 eV, dipole correction) relaxed up to 6 Å on each side of the interface, and the same atoms of each slab alone, for up to three pairs of endings. The values are those of the pair with the highest work of separation less the cost of its two cuts, which is the potential's less what the bare slabs gain in DFT. Band edges are those of the unstrained bulk crystals in HSE06, plus any spin–orbit shift from r²SCAN in VASP, lined up by the atoms' potentials in each slab's middle, and followed to the interface along any field there.", "check_against_measurements": {"summary": "The valence offsets were compared with published measurements on 103 pairs, whatever face was measured, and the conduction offsets on 40, many of them derived from measured gaps. They were 0.91 and 0.93 eV off (root mean square). Half of the valence offsets were within 0.38 eV, but 19 missed by over 1 eV, and the worst by 3.9 eV. Sorted afterwards, those with a face that is said to be made neutral by a partly filled plane, or with a warning of a field, did no better than predicting no change, and those with a gap of over 6 eV were about 1.2 eV off. The work and the dipole are unchecked. About a fifth of the library was added after this comparison: most of its magnets, ordered alloys and semimetals, every crystal of over 24 atoms, and those with Pr, Nd or a noble gas.", "properties": {"valence offset": {"bar": "missed, with a mean error in a change of 0.92 eV, against a bar of 0.35 and 1.76 for predicting no change", "least_change_taken_as_resolved": "0.95 eV"}, "conduction offset": {"bar": "missed, with a mean error in a change of 0.70 eV, against a bar of 0.35 and 1.42 for predicting no change", "least_change_taken_as_resolved": "0.95 eV"}}}, "known_limit": "Our DFT code often warns that a k-mesh, which is shifted off Γ, lacks the crystal's symmetry. For 107 bulk crystals with that warning, the HSE06 gaps were within 0.1 eV of VASP's. Its effect on the slabs is untested.", "warnings": ["Only those faces of BaNb₂O₆ that have small cells were tried, so it may have one of lower energy.", "Nothing tests how far the two crystals would react in time, or whether this interface could be grown. Other faces, endings or oxygen contents can give very different values."], "caution": "Some of these results are doubtful; see the notes after them.", "substrate": {"formula": "BaNb2O6", "space_group": "C222_1", "lattice_lengths_A": [7.748, 12.237, 10.291], "face": "(021)", "cells_in_the_ending": 1, "outer_planes_before_relaxing": "BaO₃, Ba at 0.6 Å, Nb₂O₅ at 1.5 Å, Nb₂ at 1.9 Å (the cut goes through a plane of Ba₂O₆, and leaves it partly filled, with BaO₃)", "on_the_relaxed_bare_face": "each element's outermost atom lies at a depth of 0.0 Å for O, 0.5 Å for Ba and 1.6 Å for Nb", "hse06_gap_eV": 4.34, "r2scan_rvv10_gap_without_spin_orbit_coupling_eV": 3.36, "spin_orbit_coupling_included": true, "bare_ionisation_energy_eV": 7.12, "bare_electron_affinity_eV": 2.78}, "film": {"formula": "Cu2WS4", "space_group": "I-42m", "lattice_lengths_A": [5.397, 5.397, 10.104], "face": "(001)", "cells_in_the_ending": 1, "outer_planes_before_relaxing": "S₂, Cu₂W at 1.3 Å, S₂ at 2.6 Å", "on_the_relaxed_bare_face": "each element's outermost atom lies at a depth of 0.0 Å for S, 1.3 Å for W and 1.3 Å for Cu", "note": "The lattice lengths are the unstrained crystal's, and the bare levels the strained film's.", "hse06_gap_eV": 2.3, "r2scan_rvv10_gap_without_spin_orbit_coupling_eV": 1.61, "spin_orbit_coupling_included": true, "bare_ionisation_energy_eV": 6.26, "bare_electron_affinity_eV": 3.96}, "fit": "3 cells of Cu₂WS₄(001) on 1 of BaNb₂O₆(021), with [1-10] along [100], in 92.8 Å² and 228 atoms; the film is strained by +4.6% and +1.5% in the plane and −3.3% along its normal", "values": {"valence_offset_eV": 1.01, "conduction_offset_eV": -1.03, "work_of_separation_J_per_m2": 0.24, "shortest_distance_across_A": 2.93, "interface_dipole_eV": 0.16, "alignment": "straddling (type I), with the lower conduction edge in Cu₂WS₄ and the higher valence edge in Cu₂WS₄"}, "standard_errors": {}, "definitions": {"valence_offset_eV": "The film's valence edge less the substrate's.", "conduction_offset_eV": "The film's conduction edge less the substrate's.", "work_of_separation_J_per_m2": "The energy to part the interface into two relaxed slabs, with the film still strained.", "shortest_distance_across_A": "The shortest distance between an atom of the substrate and one of the film.", "interface_dipole_eV": "How far joining raises the film's levels against the substrate's, from where a common vacuum level puts them."}, "search": ["the learned potential PET-MAD, with D3's dispersion, relaxed 32 placings, and has a work of separation of 0.28 J/m² for this one", "BaNb₂O₆ ends, before relaxing and in one cell of its face, in BaO₃, Ba at 0.6 Å, Nb₂O₅ at 1.5 Å, Nb₂ at 1.9 Å (the cut goes through a plane of Ba₂O₆, and leaves it partly filled, with BaO₃)", "Cu₂WS₄ ends, before relaxing and in one cell of its face, in S₂, Cu₂W at 1.3 Å, S₂ at 2.6 Å"], "other_endings": [], "bonding": "shortest distance across 2.93 Å (S–O, the film's atom first); contacts within 1.17 times their covalent radii and 0.7 Å of both atoms' shortest: S–Ba 3.2 per nm² at 3.31–3.45 Å", "structure": {"cell_A": [[7.748, 0.0, 0.0], [-3.874, 11.973, 0.0], [0.0, 0.0, 56.0]], "symbols": "O Ba O O Ba O Nb O O Nb O O Nb Nb O O O O O O O O Nb Nb O O Nb O O Nb O Ba O O Ba O O Ba O O Ba O Nb O O Nb O O Nb Nb O O O O O O O O Nb Nb O O Nb O O Nb O Ba O O Ba O O Ba O O Ba O Nb O O Nb O O Nb Nb O O O O O O O O Nb Nb O O Nb O O Nb O Ba O O Ba O O Ba O O Ba O Nb O O Nb O O Nb Nb O O O O O O O O Nb Nb O O Nb O O Nb O Ba O O Ba O S S Cu Cu W S S S S Cu Cu W S S S S Cu Cu W S S S S Cu Cu W S S S S Cu Cu W S S S S Cu Cu W S S S S Cu Cu W S S S S Cu Cu W S S S S Cu Cu W S S S S Cu Cu W S S S S Cu Cu W S S S S Cu Cu W S S", "substrate_atoms": 144, "positions_from_the_learned_potential_A": [[5.54, 0.83, 7.59], [3.91, 8.93, 8.04], [2.1, 7.1, 7.9], [-2.1, 6.92, 7.81], [3.98, 2.82, 8.54], [-3.7, 11.83, 8.78], [1.88, 6.39, 9.52], [-1.73, 10.06, 9.34], [-0.01, 6.03, 9.55], [-1.94, 6.27, 9.45], [3.92, 6.63, 9.87], [1.82, 10.15, 9.2], [1.92, 0.05, 9.72], [6.02, 0.12, 9.14], [6.1, 1.84, 10.09], [1.6, 1.94, 10.02], [3.72, 0.36, 9.41], [2.3, 4.54, 9.91], [5.49, 4.42, 9.81], [3.92, 9.24, 10.77], [1.68, 7.6, 11.02], [-1.62, 7.48, 11.05], [-1.95, 9.36, 11.12], [1.86, 9.67, 11.14], [-2.11, 11.52, 11.49], [3.87, 2.82, 11.37], [6.01, 3.24, 11.39], [0.01, 3.8, 11.45], [2.16, 11.52, 11.36], [2.04, 3.26, 11.4], [0.01, 9.77, 11.54], [3.85, 6.77, 12.56], [6.07, 2.05, 12.96], [1.71, 2.06, 12.95], [3.93, 0.36, 13.03], [-2.39, 9.37, 13.01], [2.42, 9.41, 13.02], [0.0, 6.32, 13.02], [5.56, 4.56, 12.92], [2.2, 4.58, 12.96], [-0.0, 0.07, 13.53], [-0.0, 8.93, 14.41], [5.94, 3.41, 14.51], [2.19, 7.16, 14.52], [3.88, 2.87, 14.53], [2.09, 3.34, 14.53], [-0.01, 3.86, 14.54], [-2.19, 7.15, 14.54], [1.79, 9.16, 14.82], [-2.06, 9.17, 14.89], [-1.65, 11.09, 15.12], [1.65, 11.1, 15.13], [3.88, 9.41, 15.27], [6.25, 1.83, 15.61], [1.46, 1.83, 15.61], [0.01, 6.22, 15.94], [5.52, 4.54, 16.09], [2.23, 4.54, 16.09], [1.81, 6.47, 16.33], [-2.09, 6.48, 16.4], [1.68, 8.48, 16.67], [3.87, 11.77, 16.68], [2.09, 0.32, 16.68], [3.88, 0.79, 16.68], [-1.69, 8.47, 16.7], [5.94, 0.26, 16.71], [3.87, 6.7, 16.81], [0.0, 3.59, 17.68], [-1.68, 10.99, 18.16], [1.69, 10.97, 18.18], [3.87, 9.27, 18.2], [1.5, 6.25, 18.24], [-1.46, 6.25, 18.24], [3.87, 3.24, 18.27], [1.69, 1.54, 18.29], [6.06, 1.52, 18.32], [0.0, 8.92, 18.79], [3.87, 5.81, 19.67], [2.06, 0.28, 19.77], [6.06, 4.04, 19.78], [3.88, 11.72, 19.79], [5.96, 0.21, 19.79], [3.87, 0.73, 19.8], [1.68, 4.02, 19.8], [5.66, 6.03, 20.07], [1.81, 6.04, 20.14], [2.23, 7.97, 20.38], [-2.23, 7.97, 20.39], [0.01, 6.28, 20.53], [-1.5, 10.68, 20.87], [1.46, 10.68, 20.87], [3.88, 3.1, 21.2], [1.65, 1.41, 21.35], [6.1, 1.41, 21.35], [5.69, 3.34, 21.59], [1.79, 3.35, 21.66], [5.56, 5.36, 21.93], [-0.01, 8.65, 21.94], [2.09, 9.17, 21.94], [3.88, 9.63, 21.94], [2.19, 5.34, 21.96], [-1.81, 9.1, 21.96], [-0.0, 3.57, 22.06], [3.87, 0.46, 22.94], [2.2, 7.96, 23.5], [-2.17, 7.92, 23.53], [-0.01, 6.19, 23.45], [5.36, 3.12, 23.45], [2.43, 3.12, 23.46], [-0.03, 0.2, 23.46], [1.7, 10.48, 23.5], [-1.7, 10.43, 23.53], [3.9, 5.73, 23.91], [-0.02, 2.74, 24.9], [2.03, 9.35, 25.07], [2.11, 0.98, 24.99], [0.04, 8.7, 25.02], [-1.74, 9.19, 25.1], [3.87, 9.69, 25.09], [5.6, 0.99, 25.1], [1.75, 3.13, 25.29], [5.67, 2.84, 25.39], [6.1, 4.88, 25.45], [1.63, 5.02, 25.39], [3.86, 3.24, 25.7], [2.27, 8.1, 26.67], [-2.29, 7.97, 26.52], [0.18, 0.19, 27.11], [1.67, 10.68, 26.38], [-1.59, 10.57, 26.46], [1.97, 0.5, 26.77], [5.63, 0.39, 27.37], [1.74, 2.48, 27.1], [3.84, 5.87, 26.57], [-1.86, 6.09, 26.93], [0.02, 6.47, 26.91], [5.94, 2.33, 27.31], [1.97, 6.25, 27.0], [3.71, 0.66, 27.69], [3.85, 9.67, 27.99], [5.69, 5.38, 28.54], [2.15, 5.65, 28.66], [3.81, 3.55, 28.48], [2.21, 11.65, 28.92], [2.51, 3.22, 48.41], [6.56, 3.22, 48.4], [6.48, 1.22, 47.16], [-1.27, 5.22, 47.16], [0.67, 3.22, 47.16], [0.67, 1.37, 45.89], [0.67, 5.06, 45.89], [6.39, 3.22, 43.45], [2.7, 3.22, 43.45], [-1.27, 5.22, 42.22], [6.48, 1.22, 42.22], [4.54, 3.22, 42.2], [0.67, 5.35, 40.96], [0.67, 1.09, 40.96], [2.51, 3.22, 38.56], [6.57, 3.22, 38.56], [6.48, 1.23, 37.34], [-1.27, 5.21, 37.34], [0.67, 3.22, 37.31], [0.67, 1.36, 36.07], [0.67, 5.08, 36.07], [6.41, 3.17, 33.67], [2.68, 3.16, 33.69], [-1.25, 5.21, 32.52], [6.52, 1.26, 32.3], [4.54, 3.24, 32.46], [0.64, 5.3, 31.23], [0.7, 1.06, 31.0], [2.51, 11.2, 48.41], [-1.18, 11.2, 48.4], [-1.27, 9.21, 47.16], [2.61, 1.23, 47.16], [0.67, 11.2, 47.16], [0.67, 9.36, 45.89], [4.54, 1.07, 45.89], [-1.36, 11.2, 43.45], [2.7, 11.2, 43.45], [2.61, 1.23, 42.22], [-1.27, 9.21, 42.22], [-3.21, 11.2, 42.2], [4.55, 1.36, 40.96], [0.67, 9.07, 40.96], [2.51, 11.2, 38.56], [-1.17, 11.2, 38.56], [-1.27, 9.21, 37.34], [2.61, 1.22, 37.34], [0.67, 11.2, 37.31], [0.67, 9.35, 36.07], [4.54, 1.09, 36.07], [-1.38, 11.22, 33.57], [2.71, 11.23, 33.53], [2.6, 1.24, 32.35], [-1.22, 9.22, 32.37], [-3.2, 11.21, 32.29], [4.54, 1.47, 31.08], [0.68, 9.0, 31.05], [-1.36, 7.21, 48.41], [2.69, 7.21, 48.4], [2.61, 5.21, 47.16], [2.61, 9.21, 47.16], [4.54, 7.21, 47.16], [4.54, 5.36, 45.89], [4.54, 9.06, 45.89], [2.51, 7.21, 43.45], [-1.17, 7.21, 43.45], [2.61, 9.21, 42.22], [2.61, 5.21, 42.22], [0.67, 7.21, 42.2], [4.55, 9.35, 40.96], [4.54, 5.08, 40.96], [-1.36, 7.21, 38.56], [2.7, 7.21, 38.56], [2.61, 5.22, 37.34], [2.61, 9.21, 37.34], [4.54, 7.21, 37.31], [4.55, 5.35, 36.07], [4.54, 9.07, 36.07], [2.49, 7.24, 33.67], [-1.17, 7.26, 33.66], [2.6, 9.2, 32.37], [2.56, 5.2, 32.53], [0.66, 7.2, 32.39], [4.57, 9.27, 31.13], [4.51, 5.14, 31.32]], "relaxed_positions_A": [[5.54, 0.83, 7.59], [3.91, 8.93, 8.04], [2.1, 7.1, 7.9], [-2.1, 6.92, 7.81], [3.98, 2.82, 8.54], [-3.7, 11.83, 8.78], [1.88, 6.39, 9.52], [-1.73, 10.06, 9.34], [-0.01, 6.03, 9.55], [-1.94, 6.27, 9.45], [3.92, 6.63, 9.87], [1.82, 10.15, 9.2], [1.92, 0.05, 9.72], [6.02, 0.12, 9.14], [6.1, 1.84, 10.09], [1.6, 1.94, 10.02], [3.72, 0.36, 9.41], [2.3, 4.54, 9.91], [5.49, 4.42, 9.81], [3.92, 9.24, 10.77], [1.68, 7.6, 11.02], [-1.62, 7.48, 11.05], [-1.95, 9.36, 11.12], [1.86, 9.67, 11.14], [-2.11, 11.52, 11.49], [3.87, 2.82, 11.37], [6.01, 3.24, 11.39], [0.01, 3.8, 11.45], [2.16, 11.52, 11.36], [2.04, 3.26, 11.4], [0.01, 9.77, 11.54], [3.85, 6.77, 12.56], [6.07, 2.05, 12.96], [1.71, 2.06, 12.95], [3.93, 0.36, 13.03], [-2.39, 9.37, 13.01], [2.42, 9.41, 13.02], [0.0, 6.32, 13.02], [5.56, 4.56, 12.92], [2.2, 4.58, 12.96], [0.0, 0.07, 13.53], [-0.0, 8.93, 14.41], [5.94, 3.41, 14.51], [2.19, 7.16, 14.52], [3.88, 2.87, 14.53], [2.09, 3.34, 14.53], [-0.01, 3.86, 14.54], [-2.19, 7.15, 14.54], [1.79, 9.16, 14.82], [-2.06, 9.17, 14.89], [-1.65, 11.09, 15.12], [1.65, 11.1, 15.13], [3.88, 9.41, 15.27], [6.25, 1.83, 15.61], [1.46, 1.83, 15.61], [0.01, 6.22, 15.94], [5.52, 4.54, 16.09], [2.23, 4.54, 16.09], [1.81, 6.47, 16.33], [-2.09, 6.48, 16.4], [1.68, 8.48, 16.67], [3.87, 11.77, 16.68], [2.09, 0.32, 16.68], [3.88, 0.79, 16.68], [-1.69, 8.47, 16.7], [5.94, 0.26, 16.71], [3.87, 6.7, 16.81], [0.0, 3.59, 17.68], [-1.68, 10.99, 18.16], [1.69, 10.97, 18.18], [3.87, 9.27, 18.2], [1.5, 6.25, 18.24], [-1.46, 6.25, 18.24], [3.87, 3.24, 18.27], [1.69, 1.54, 18.29], [6.06, 1.52, 18.32], [0.0, 8.92, 18.79], [3.87, 5.81, 19.67], [2.06, 0.28, 19.77], [6.06, 4.04, 19.78], [3.88, 11.72, 19.79], [5.96, 0.21, 19.79], [3.87, 0.73, 19.8], [1.68, 4.02, 19.8], [5.66, 6.03, 20.07], [1.81, 6.04, 20.14], [2.23, 7.97, 20.38], [-2.23, 7.97, 20.39], [0.01, 6.28, 20.53], [-1.5, 10.68, 20.87], [1.46, 10.68, 20.87], [3.88, 3.1, 21.2], [1.65, 1.41, 21.35], [6.1, 1.41, 21.35], [5.69, 3.34, 21.59], [1.79, 3.35, 21.66], [5.56, 5.36, 21.93], [-0.01, 8.65, 21.94], [2.09, 9.17, 21.94], [3.88, 9.63, 21.94], [2.19, 5.34, 21.96], [-1.81, 9.1, 21.96], [-0.0, 3.57, 22.06], [3.87, 0.46, 22.94], [2.21, 7.95, 23.51], [-2.17, 7.9, 23.53], [-0.0, 6.18, 23.44], [5.37, 3.12, 23.46], [2.43, 3.11, 23.47], [-0.02, 0.17, 23.45], [1.7, 10.47, 23.51], [-1.69, 10.42, 23.54], [3.91, 5.71, 23.94], [-0.02, 2.71, 24.9], [2.03, 9.33, 25.06], [2.11, 0.96, 25.0], [0.04, 8.7, 25.04], [-1.74, 9.18, 25.09], [3.87, 9.69, 25.1], [5.6, 0.96, 25.11], [1.75, 3.1, 25.3], [5.68, 2.81, 25.39], [6.12, 4.86, 25.5], [1.63, 5.0, 25.43], [3.86, 3.21, 25.71], [2.3, 8.05, 26.62], [-2.3, 7.94, 26.5], [0.18, 0.17, 27.13], [1.69, 10.64, 26.42], [-1.61, 10.55, 26.47], [1.98, 0.48, 26.78], [5.64, 0.37, 27.39], [1.74, 2.46, 27.12], [3.85, 5.81, 26.65], [-1.86, 6.07, 26.96], [0.02, 6.48, 26.97], [5.95, 2.31, 27.32], [1.95, 6.23, 27.04], [3.72, 0.65, 27.71], [3.87, 9.64, 27.94], [5.71, 5.36, 28.58], [2.14, 5.65, 28.71], [3.82, 3.52, 28.43], [2.21, 11.65, 28.96], [2.48, 3.22, 48.4], [6.53, 3.22, 48.39], [6.45, 1.22, 47.15], [-1.3, 5.21, 47.15], [0.63, 3.22, 47.15], [0.63, 1.37, 45.89], [0.63, 5.06, 45.89], [6.35, 3.22, 43.45], [2.66, 3.22, 43.45], [-1.3, 5.21, 42.22], [6.45, 1.22, 42.22], [4.51, 3.22, 42.2], [0.64, 5.35, 40.95], [0.63, 1.08, 40.95], [2.48, 3.22, 38.56], [6.54, 3.22, 38.56], [6.45, 1.22, 37.33], [-1.3, 5.21, 37.33], [0.63, 3.22, 37.31], [0.64, 1.36, 36.07], [0.63, 5.08, 36.07], [6.38, 3.18, 33.68], [2.64, 3.17, 33.71], [-1.29, 5.2, 32.5], [6.47, 1.24, 32.33], [4.5, 3.23, 32.47], [0.61, 5.33, 31.19], [0.65, 1.06, 31.04], [2.48, 11.2, 48.4], [-1.22, 11.2, 48.39], [-1.3, 9.2, 47.15], [2.57, 1.22, 47.15], [0.63, 11.2, 47.15], [0.63, 9.35, 45.89], [4.51, 1.07, 45.89], [-1.4, 11.2, 43.45], [2.66, 11.2, 43.45], [2.57, 1.22, 42.22], [-1.3, 9.2, 42.22], [-3.24, 11.2, 42.2], [4.51, 1.36, 40.95], [0.63, 9.07, 40.95], [2.48, 11.2, 38.56], [-1.21, 11.2, 38.56], [-1.3, 9.2, 37.33], [2.57, 1.22, 37.33], [0.63, 11.2, 37.31], [0.64, 9.34, 36.07], [4.51, 1.08, 36.07], [-1.4, 11.22, 33.6], [2.67, 11.22, 33.57], [2.55, 1.24, 32.37], [-1.26, 9.22, 32.41], [-3.23, 11.2, 32.32], [4.5, 1.45, 31.1], [0.64, 9.02, 31.08], [-1.39, 7.21, 48.4], [2.66, 7.21, 48.39], [2.57, 5.21, 47.15], [2.57, 9.2, 47.15], [4.51, 7.21, 47.15], [4.51, 5.36, 45.89], [4.51, 9.05, 45.89], [2.48, 7.21, 43.45], [-1.21, 7.21, 43.45], [2.57, 9.2, 42.22], [2.57, 5.21, 42.22], [0.63, 7.21, 42.2], [4.51, 9.34, 40.95], [4.51, 5.08, 40.95], [-1.4, 7.21, 38.56], [2.66, 7.21, 38.56], [2.57, 5.21, 37.33], [2.57, 9.2, 37.33], [4.51, 7.21, 37.31], [4.51, 5.35, 36.07], [4.51, 9.07, 36.07], [2.47, 7.23, 33.67], [-1.2, 7.25, 33.68], [2.56, 9.2, 32.38], [2.52, 5.19, 32.5], [0.63, 7.2, 32.4], [4.54, 9.27, 31.16], [4.49, 5.12, 31.29]], "largest_force_eV_per_A": 0.053}, "notes_on_the_results": {"warnings": ["BaNb₂O₆'s bare levels, and so the dipole, are those of its partly filled plane, and may be far from a real surface's. So may the line-up, where the crystals hardly bond.", "In the slab of Cu₂WS₄, the elements' potentials have shifted from the bulk's by amounts that differ by 0.42 eV, and their mean places its edges."]}, "run_times": ["structure search with the learned potential PET-MAD and D3 (228 atoms): 533 s on 16 vCPUs (AMD EPYC).", "r²SCAN+rVV10 potentials and edges of a bulk crystal in our DFT code, 2 runs (7 to 36 atoms): 9 to 14 s each on 16 vCPUs (AMD EPYC).", "HSE06 band edges of a bulk crystal in our DFT code (36 atoms): 18 s on 60 vCPUs (AMD EPYC).", "HSE06 band edges of a bulk crystal in our DFT code (7 atoms): 12 s on 16 vCPUs (AMD EPYC).", "r²SCAN+rVV10 relaxation of a slab in our DFT code, 3 runs (84 to 228 atoms): 117 to 2,578 s each on 16 vCPUs (AMD EPYC, Intel Xeon).", "r²SCAN+rVV10 single point of a slab in our DFT code, 3 runs (84 to 228 atoms): 86 to 984 s each on 16 vCPUs (AMD EPYC, Intel Xeon)."]}